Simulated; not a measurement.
{"what": "One Ar atom of 25 eV hits Si(100)-(2×1), with one Br on each dimer atom, along the normal, as an ion from a plasma would", "aimed_at": "a point 0.1 Å from the highest atom, which is Br", "series": "Other records change one of the energy, the projectile, the angle, the aim and the surface.", "method": "Born–Oppenheimer dynamics on r²SCAN forces from plane-wave PAW DFT in VASP, at a cutoff of 400 eV, with the PAW files Si_GW, H_GW, Br_GW and Ar_GW, the Γ point, Gaussian smearing of 0.08 eV and no dipole correction. Our script moved the atoms by velocity Verlet, with a varying time step. The slab was relaxed in r²SCAN, to forces of 0.04 eV/Å, and starts at rest, with no thermal or zero-point motion. The Ar arrives as a neutral atom with 25 eV far from the surface, and stands for an ion that has been neutralised on its way in. The atoms at the slab's back are on weak springs, with friction and a mass of at least 16 daltons, so that they take up the shock as a deep solid would. Atoms over 6.1 Å to the side of the first contact have a weaker friction, which takes up what would have spread sideways, unless the projectile has touched them or they're off their sites. Spin-polarised states are tried as atoms come loose. They're also tried every 70 steps while a bond is broken. If a trial's state is lower, and the atom or group that gains the moment is loose, that gets the difference back as motion, having been pulled back by too high a state. Otherwise the difference is lost. Whatever comes clear of the slab is taken out of the cell, and its energy is corrected for the rest of its way by calculating it and the slab apart. The run ends 60 fs after the last atom had 1 eV or was on its way out, or at a limit of time or steps. It goes on for up to 510 fs after the hardest collision while a halogen, or a projectile heavier than He, is driven in and most of the energy is potential, since it may then rebound. If a bond has changed, an atom other than H is over 2 Å from its place, or the slab has gained or lost an atom, it's then relaxed with its back held, which is a sudden quench.", "surface": "The slab was cut from the bulk crystal, with 7 atomic layers and an H-capped back. The lowest 2 layers and their H are held. For this impact it was repeated sideways, to 2 times the area and thickened by 2.7 Å of its crystal. The cell is Si₁₄₄Br₁₆H₃₂, over 236 Å², and 13.7 Å thick. Here only 64 atoms count as its back, and the rest are free.", "known_errors": "This is one trajectory, and no yield or mean. The first collision changes smoothly with the aim and the energy, but what leaves and what damage stays can change wholly with a shift of a few tenths of an Å, as a real surface's vibrations would bring. The surface is undamaged, where one under a plasma is soon disordered. The electrons stay in their ground state, so an ion's neutralisation energy and any heating of the electrons are left out. The usual cells' sizes and frictions were tested with the learned potential NEP89 and a ZBL repulsion, on 780 impacts of Ar at 25 to 75 eV on 13 surfaces, against cells of about 800 to 1,500 atoms, which for the amorphous ones were wider but no deeper. The projectile's fate was the same in 97%, and the energy that it kept differed by a mean 0.4% of the impact's. Where either cell lost an atom off its top, both lost as many in about 70%. The counts of broken bonds differed by 28% of their mean. This sort of impact hasn't been checked against measurements.", "depths": "Depths count down from the host's top, which is the highest atom of its own elements in the slab at rest, outside any loose molecule, and are negative above that. Bonds are judged by distance.", "first_atoms_near_the_line_of_flight_in_r²SCAN": [{"atom": "Br", "depth_Å": -2.1, "off_the_line_by_Å": 0.1, "bonded_to": "1 Si", "its_shortest_bond_Å": 2.22, "Bader_charge_e": -0.65}, {"atom": "Si", "depth_Å": 0.01, "off_the_line_by_Å": 0.7, "bonded_to": "3 Si and 1 Br", "its_shortest_bond_Å": 2.22, "Bader_charge_e": 0.57}, {"atom": "Si", "depth_Å": 1.21, "off_the_line_by_Å": 1.83, "bonded_to": "4 Si", "its_shortest_bond_Å": 2.35}, {"atom": "Si", "depth_Å": 3.84, "off_the_line_by_Å": 1.94, "bonded_to": "4 Si", "its_shortest_bond_Å": 2.37}], "outcome_in_r²SCAN": "The Ar is reflected, and keeps 4.60 eV (18.4% of its energy). Nothing else leaves within 474 fs. No bond is left broken or new.", "the_trajectory_in_r²SCAN": {"fs": 474, "steps": 178, "the_projectile's_greatest_depth_Å": -3.47, "its_closest_approaches_Å": {"Br": 1.56}, "falls_to_a_lower_electronic_state": ["0.03 eV at 153 fs"], "what_came_clear": [{"what": "Ar", "through": "the top", "clear_after_fs": 60, "kinetic_energy_far_away_eV": 4.6, "degrees_from_the_normal": 13, "turned_by_degrees": 167, "cost_of_the_rest_of_its_way_when_taken_out_eV": 0.03}], "greatest_kinetic_energy_of_one_of_the_slab's_atoms_eV": {"Si": {"in_the_trajectory": 7.72, "from_a_head-on_collision_of_two_free_atoms": 24.24}, "Br": {"in_the_trajectory": 15.0, "from_a_head-on_collision_of_two_free_atoms": 22.22}}, "where_the_energy_is_at_the_end_eV": {"the_motion_of_all_that_left": 4.6, "the_motion_of_all_that_stayed": 7.77, "potential_energy": 8.76, "taken_up_by_friction": 4.11, "lost_in_changes_of_electronic_state": 0.03, "lost_by_the_total's_error": -0.27}, "some_steps": {"columns": ["fs", "the projectile's depth, Å", "its kinetic energy, eV", "its nearest atom, Å", "the slab's kinetic energy, eV", "the potential energy, eV"], "rows": [[1.2, -5.97, 25.01, "Br 3.88", 0.0, -0.01], [7.1, -5.32, 24.98, "Br 3.23", 0.0, 0.03], [13.0, -4.67, 24.33, "Br 2.58", 0.0, 0.69], [19.2, -4.03, 19.43, "Br 1.95", 0.16, 5.44], [26.8, -3.5, 1.68, "Br 1.56", 5.68, 17.85], [33.9, -3.56, 2.35, "Br 1.99", 15.94, 6.75], [48.8, -4.2, 4.62, "Br 3.45", 17.0, 3.56], [89.7, null, null, null, 11.49, 9.1], [467.7, null, null, null, 7.65, 8.99]]}}, "the_hardest_collision": {"about": "The step with the greatest force on the projectile, before anything had left. Its potential energy counts from the slab at rest and the projectile far away, and is a single point in each method on r²SCAN's structures. ", "fs": 26.8, "depth_Å": -3.5, "nearest_atom": "Br", "distance_Å": 1.56, "r²SCAN_force_eV_per_Å": 53.3, "the_projectile's_kinetic_energy_eV": 1.68, "potential_energy_eV": {"r²SCAN": 17.85, "r²SCAN+rVV10": 17.74, "PBEsol": 16.98, "RPBE": 17.96}, "the_methods'_spread": "0.98 eV, which is 4% of the impact's energy"}, "starting_structure": {"about": "36 atoms at and beneath the first contact, relaxed in r²SCAN. All places are in Cartesian Å, with x and y from the aim, and z from the host's top. The line of flight crosses x = y = 0 at z = 2.09.", "cell": [[10.872, 10.872, 0.0], [-10.872, 10.872, 0.0], [0.0, 0.0, 27.7]], "r²SCAN_gap_on_these_k-points_eV": 1.2, "atoms": ["Br -0.09 -0.04 2.10", "Br 2.63 2.67 2.10", "Br 2.65 -2.77 2.10", "Br -2.79 2.66 2.10", "Br -2.80 -2.76 2.10", "Br 5.37 -0.06 2.10", "Br -0.07 5.38 2.10", "Br -0.07 -5.49 2.10", "Br -5.51 -0.06 2.10", "Si 0.42 -0.55 -0.01", "Si 2.13 -2.26 0.00", "Si 3.14 2.17 -0.01", "Si -2.29 -3.27 -0.01", "Si -3.30 3.18 0.00", "Si 4.85 0.46 0.00", "Si -0.58 -4.98 0.00", "Si -0.58 5.89 0.00", "Si 3.93 -1.34 -1.20", "Si 1.21 -4.06 -1.20", "Si -1.51 4.10 -1.20", "Si -4.22 1.38 -1.20", "Si 1.35 1.24 -1.21", "Si -1.37 -1.47 -1.21", "Si 4.06 3.96 -1.21", "Si -4.09 -4.19 -1.21", "Si -0.08 2.67 -2.45", "Si -2.80 -0.04 -2.45", "Si 2.64 -0.05 -2.69", "Si -0.08 -2.77 -2.69", "Si -1.44 1.31 -3.84", "Si 1.28 4.03 -3.84", "Si -4.16 -1.41 -3.84", "Si 4.00 1.31 -4.02", "Si -1.44 -4.13 -4.02", "Si 1.28 -1.41 -4.02", "Si -0.10 -0.02 -5.29"]}, "run_times": ["r²SCAN relaxation in VASP (192 atoms): 1,240 s on 32 vCPUs (AMD EPYC).", "single points of a free atom or molecule in VASP, in several spin states (r²SCAN) (1 atoms): 32 s on 16 vCPUs (AMD EPYC).", "a leg of a r²SCAN trajectory in VASP, 4 runs (193 atoms): 3,531 to 8,353 s each on 32 vCPUs (AMD EPYC).", "single points in VASP (r²SCAN, r²SCAN+rVV10, PBEsol, RPBE), 2 runs (192 to 193 atoms): 563 to 721 s each on 32 vCPUs (AMD EPYC).", "single points of a free atom or molecule in VASP, in several spin states (r²SCAN, r²SCAN+rVV10, PBEsol, RPBE) (1 atoms): 54 s on 16 vCPUs (AMD EPYC).", "r²SCAN relaxation in VASP, after an impact (192 atoms): 2,371 s on 32 vCPUs (AMD EPYC).", "r²SCAN single point in VASP, with Bader's charges by critic2 (192 atoms): 284 s on 32 vCPUs (AMD EPYC)."]}